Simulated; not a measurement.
{"formula": "Y3ScS6", "space_group": "P2_1/m", "property": "elastic stiffness", "method": {"name": "r²SCAN, from the stresses under strains of about 1% with the atoms relaxed, at 0 K", "program": "dft", "known_error": "In our tests of r²SCAN on semiconductors and insulators without moments, the bulk modulus was typically 6% from the measured one (167 crystals), and the shear modulus 4%, mostly too high (57)."}, "notes": ["The constants are the independent ones, in Voigt's notation, with x along a and y in the plane of a and b.", "The first three moduli are a polycrystal's, as Hill's means of Reuss's and Voigt's bounds, and they give the sound speeds and the Debye temperature. The hydrostatic bulk modulus is a single crystal's, in the limit of zero pressure. The minimum conductivity is Cahill's estimate of what vibrations alone would carry in the same solid fully disordered, at high temperature, and isn't the crystal's.", "An elastically stable crystal can still have unstable vibrations.", "The remaining notes are on the crystal's structure and ground state.", "The gap in r²SCAN is typically 20 to 30% too narrow, by our tests."], "structure": {"cell": {"a": 10.799, "b": 3.874, "c": 11.169, "beta": 108.26}, "sites": [["Y", "2e", 0.0471, 0.25, 0.1974], ["Y", "2e", 0.4388, 0.25, 0.3343], ["Y", "2e", 0.6845, 0.25, 0.0089], ["Sc", "2e", 0.1538, 0.25, 0.5825], ["S", "2e", 0.1107, 0.25, 0.9585], ["S", "2e", 0.3858, 0.25, 0.56], ["S", "2e", 0.4787, 0.25, 0.1131], ["S", "2e", 0.7447, 0.25, 0.7752], ["S", "2e", 0.8099, 0.25, 0.2633], ["S", "2e", 0.92, 0.25, 0.5908]], "relaxed_in": "r²SCAN", "starting_structure": "a guess, made by putting other elements into another crystal's structure, and relaxing or resizing it with learned potentials"}, "values": {"bulk_modulus_GPa": 80.2, "shear_modulus_GPa": 39.6, "young_modulus_GPa": 102, "poisson_ratio": 0.29, "elastically_stable": true, "elastic_constants_GPa": {"C11": 146, "C12": 40.9, "C13": 60.9, "C22": 141, "C23": 47.3, "C33": 140, "C44": 35.1, "C55": 42.3, "C66": 32.3, "C15": -0.3, "C25": -0.8, "C35": -6.4, "C46": 3.8}, "density_g_per_cm3": 3.77, "hydrostatic_bulk_modulus_GPa": 80.0, "bulk_modulus_bounds_GPa": [80.0, 80.4], "shear_modulus_bounds_GPa": [38.9, 40.4], "universal_anisotropy_index": 0.2, "bulk_over_shear_modulus": 2.02, "young_moduli_along_x_y_z_GPa": [116, 121, 106], "linear_compressibilities_along_x_y_z_per_TPa": [3.93, 4.67, 3.9], "longitudinal_sound_speed_km_per_s": 5.94, "transverse_sound_speed_km_per_s": 3.24, "mean_sound_speed_km_per_s": 3.62, "debye_temperature_K": 383, "minimum_lattice_thermal_conductivity_W_per_m_K": 0.88}, "ground_state": {"method": "r²SCAN", "program": "dft", "energy_above_hull_meV_per_atom": 12, "magnetic_order": "none"}, "run_times": {"this_property": ["r²SCAN relaxation in a fixed cell for the elastic constants, 9 runs (20 atoms, 48 k-points): from 7 s (1 step) to 28 s (5 steps) on 16 vCPUs (AMD EPYC), summing to 2.9 min."]}}